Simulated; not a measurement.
{"material": "Fd-3m TiW(100) [bcc (100)] on Fm-3m ScN(100)", "family": "metals on semiconductors and insulators", "design": {"substrate": "ScN", "film": "TiW", "fit": 1}, "method": "One abrupt interface between two stoichiometric slabs in vacuum, at 0 K, with the film strained to the substrate. Indices are on the axes of each space group's standard setting. Each crystal was relaxed beforehand in r²SCAN+rVV10 in VASP. The learned potential PET-MAD ranked its faces and endings, and with D3 chose the arrangement, and but for magnetic metals and some other magnets set the film's thinning and inner displacements and each slab's far face, which DFT holds as they are. r²SCAN+rVV10 in our DFT code (PAW, 480 eV, dipole correction) relaxed up to 6 Å on each side of the interface, and the same atoms of each slab alone, for up to three pairs of endings. The values are those of the pair with the highest work of separation less the cost of its two cuts, which is the potential's less what the bare slabs gain in DFT. Band edges are those of the unstrained bulk crystals in HSE06, plus any spin–orbit shift from r²SCAN in VASP, lined up by the atoms' potentials in each slab's middle, and followed to the interface along any field there.", "check_against_measurements": {"summary": "The barriers were compared with published measurements on 249 pairs, whatever face was measured and with a pair's two barriers related by its measured gap, and were 0.45 eV off for electrons and 0.53 for holes (root mean square), with the largest misses on wide gaps. Their differences between two substrates under one metal beat predicting none, though for electrons only narrowly without the gaps of over 5 eV, but those between two metals on one substrate didn't: they were 0.44 eV off against 0.38, though 70% of those measured at 0.2 eV or more had the right sign. The works were compared with those of 62 pairs, mostly from liquid drops on ceramics or glass and then raised by 28% (the median by which the solid metals' calculated surface energies exceed their liquids' measured surface tensions), and were 0.76 J/m² too high on average, most of all on nitrides, SiC and diamond, and their differences were worse than predicting none (1.04 against 0.54 J/m²). The dipole is unchecked. Where two metals' barriers were calculated to differ by 0.65 eV or more, the measured difference was typically a third of that, so a ranking of metals is the calculation's, and may not hold in real contacts. The 25 electron barriers that were calculated at 0.6 eV or less, with 1.5 eV or more for holes, were 0.5 eV too low on average. About a fifth of the library was added after this comparison: most of its magnets, ordered alloys and semimetals, every crystal of over 24 atoms, and those with Pr, Nd or a noble gas. Eleven electron barriers with those metals, seven of them Cr's, were then 0.77 eV off, or 0.43 without Cr on BN, which was 2.2 eV too low. Three more were stopped unfinished.", "properties": {"electron barrier": {"bar": "missed, with an error in a change of substrate of 0.63 eV, against a bar of 0.40 and 1.31 for predicting no change", "least_change_taken_as_resolved": "0.65 eV"}, "hole barrier": {"bar": "missed, with an error in a change of substrate of 0.80 eV, against a bar of 0.40 and 1.71 for predicting no change", "least_change_taken_as_resolved": "0.8 eV"}}, "failed": {"a barrier's change between two metals on one substrate": "an error of 0.44 eV, against a bar of 0.40 and 0.38 for predicting no change", "work of separation": "an error in a change of 1.04 J/m², against a bar of 0.45 and 0.54 for predicting no change"}}, "known_limit": "Against measurements of liquid metals on crystals with a gap, this method's works of separation did worse than predicting no change. They are those of ideal, clean faces, and can be many times the measured ones, above all on diamond, SiC and nitrides. Our DFT code often warns that a k-mesh, which is shifted off Γ, lacks the crystal's symmetry. For 107 bulk crystals with that warning, the HSE06 gaps were within 0.1 eV of VASP's. Its effect on the slabs is untested.", "warnings": ["TiW is a small ordered cell, which stands for a crystal whose mixed atoms are usually disordered.", "Nothing tests how far the two crystals would react in time, or whether this interface could be grown. Other faces, endings or oxygen contents can give very different values."], "caution": "Some of these results are doubtful; see the notes after them.", "substrate": {"formula": "ScN", "space_group": "Fm-3m", "lattice_lengths_A": [4.503, 4.503, 4.503], "face": "(100)", "cells_in_the_ending": 1, "outer_planes_before_relaxing": "ScN, ScN at 2.3 Å", "on_the_relaxed_bare_face": "each element's outermost atom lies at a depth of 0.0 Å for N and 0.0 Å for Sc", "hse06_gap_eV": 0.92, "r2scan_rvv10_gap_without_spin_orbit_coupling_eV": 0.32, "spin_orbit_coupling_included": false, "bare_ionisation_energy_eV": 4.22, "bare_electron_affinity_eV": 3.3}, "film": {"formula": "TiW", "space_group": "Fd-3m", "lattice_lengths_A": [6.341, 6.341, 6.341], "face": "(100)", "cells_in_the_ending": 1, "outer_planes_before_relaxing": "TiW, TiW at 1.6 Å", "on_the_relaxed_bare_face": "each element's outermost atom lies at a depth of 0.0 Å for Ti and 0.3 Å for W", "note": "The lattice lengths are the unstrained crystal's, and the bare levels the strained film's.", "bare_work_function_eV": 3.81}, "fit": "1 cell of TiW(100) on 2 of ScN(100), with [01-1] along [001], in 20.3 Å² and 56 atoms; the film is strained by +0.4% and +0.4% in the plane and −0.6% along its normal", "values": {"electron_barrier_eV": 0.02, "hole_barrier_eV": 0.9, "work_of_separation_J_per_m2": 3.92, "shortest_distance_across_A": 1.97, "interface_dipole_eV": 0.49}, "standard_errors": {"electron_barrier_eV": 0.2, "hole_barrier_eV": 0.2, "interface_dipole_eV": 0.2}, "definitions": {"electron_barrier_eV": "The substrate's conduction edge less the Fermi level.", "hole_barrier_eV": "The Fermi level less the substrate's valence edge.", "work_of_separation_J_per_m2": "The energy to part the interface into two relaxed slabs, with the film still strained.", "shortest_distance_across_A": "The shortest distance between an atom of the substrate and one of the film.", "interface_dipole_eV": "How far joining raises the film's levels against the substrate's, from where a common vacuum level puts them.", "standard_errors": "Rough allowances for tied endings, a field in a slab, charge in r²SCAN's bands or a semimetal's gap on the k-mesh. They aren't statistical, and leave out the method's own error."}, "search": ["the learned potential PET-MAD, with D3's dispersion, relaxed 32 placings, and has a work of separation of 4.44 J/m² for this one", "ScN ends, before relaxing and in one cell of its face, in ScN, ScN at 2.3 Å", "TiW ends, before relaxing and in one cell of its face, in TiW, TiW at 1.6 Å", "TiW's indices are on its ordered cell's axes, and its (100) is the (100) face of its parent bcc"], "other_endings": [], "bonding": "shortest distance across 1.97 Å (Ti–N, the film's atom first); contacts within 1.17 times their covalent radii and 0.7 Å of both atoms' shortest: Ti–N 4.9 per nm² at 1.97 Å, W–N 4.9 per nm² at 2.10 Å, Ti–Sc 4.9 per nm² at 3.54 Å, W–Sc 4.9 per nm² at 3.60 Å", "structure": {"cell_A": [[3.184, 3.184, 0.0], [-3.184, 3.184, 0.0], [0.0, 0.0, 48.0]], "symbols": "Sc N Sc N Sc N Sc N Sc N Sc N Sc N Sc N Sc N Sc N Sc N Sc N Sc N Sc N Sc N Sc N Sc N Sc N Sc N Sc N Ti W Ti W Ti W Ti W Ti W Ti W Ti W Ti W", "substrate_atoms": 40, "positions_from_the_learned_potential_A": [[-1.59, 4.78, 7.47], [0.0, 6.37, 7.45], [-3.18, 3.18, 9.65], [1.59, 1.59, 9.63], [1.59, 1.59, 11.87], [0.0, 0.0, 11.87], [0.0, 0.0, 14.12], [1.59, 1.59, 14.12], [1.59, 1.59, 16.37], [0.0, 0.0, 16.37], [0.0, 6.37, 18.62], [-1.59, 4.78, 18.62], [1.59, 1.59, 20.87], [-3.18, 3.18, 20.87], [-3.18, 3.18, 23.08], [1.59, 1.59, 23.1], [-1.59, 4.78, 25.3], [0.0, 6.37, 25.34], [-3.18, 3.18, 27.49], [-1.59, 4.77, 27.58], [1.59, 4.78, 7.47], [0.0, 3.18, 7.45], [0.0, 3.18, 9.65], [1.59, 4.78, 9.63], [-1.59, 1.59, 11.87], [-0.0, 3.18, 11.87], [0.0, 3.18, 14.12], [1.59, 4.78, 14.12], [1.59, 4.78, 16.37], [0.0, 3.18, 16.37], [0.0, 3.18, 18.62], [1.59, 4.78, 18.62], [1.59, 4.78, 20.87], [0.0, 3.18, 20.87], [0.0, 3.18, 23.08], [-1.59, 1.59, 23.1], [-1.59, 1.59, 25.28], [0.0, 3.18, 25.33], [0.0, 3.18, 27.5], [-1.59, 1.59, 27.56], [-3.17, 3.19, 40.55], [0.02, 3.19, 40.31], [-1.58, 4.78, 38.99], [-1.58, 1.6, 38.97], [0.01, 3.19, 37.4], [-3.17, 3.19, 37.37], [-1.58, 1.6, 35.8], [-1.58, 4.78, 35.8], [-3.17, 3.19, 34.25], [0.01, 3.19, 34.25], [-1.58, 4.78, 32.65], [-1.58, 1.59, 32.66], [0.01, 3.18, 31.06], [-3.17, 3.18, 31.07], [-1.59, 1.59, 29.54], [-1.59, 4.78, 29.62]], "relaxed_positions_A": [[-1.59, 4.78, 7.47], [0.0, 6.37, 7.45], [-3.18, 3.18, 9.65], [1.59, 1.59, 9.63], [1.59, 1.59, 11.87], [0.0, 0.0, 11.87], [0.0, 0.0, 14.12], [1.59, 1.59, 14.12], [1.59, 1.59, 16.37], [0.0, 0.0, 16.37], [0.0, 6.37, 18.62], [-1.59, 4.78, 18.62], [1.59, 1.59, 20.87], [-3.18, 3.18, 20.87], [-3.18, 3.18, 23.1], [1.59, 1.59, 23.11], [-1.59, 4.78, 25.34], [0.0, 6.37, 25.36], [-3.18, 3.18, 27.53], [-1.59, 4.78, 27.6], [1.59, 4.78, 7.47], [0.0, 3.18, 7.45], [0.0, 3.18, 9.65], [1.59, 4.78, 9.63], [-1.59, 1.59, 11.87], [0.0, 3.18, 11.87], [0.0, 3.18, 14.12], [1.59, 4.78, 14.12], [1.59, 4.78, 16.37], [0.0, 3.18, 16.37], [0.0, 3.18, 18.62], [1.59, 4.78, 18.62], [1.59, 4.78, 20.87], [0.0, 3.18, 20.87], [0.0, 3.18, 23.1], [-1.59, 1.59, 23.12], [-1.59, 1.59, 25.31], [0.0, 3.18, 25.36], [0.0, 3.18, 27.54], [-1.59, 1.59, 27.62], [-3.18, 3.18, 40.58], [0.01, 3.19, 40.33], [-1.59, 4.78, 39.01], [-1.59, 1.59, 38.99], [0.0, 3.19, 37.43], [-3.18, 3.18, 37.39], [-1.59, 1.59, 35.83], [-1.59, 4.78, 35.83], [-3.18, 3.19, 34.29], [0.01, 3.19, 34.3], [-1.59, 4.78, 32.7], [-1.59, 1.59, 32.68], [0.0, 3.18, 31.08], [-3.18, 3.19, 31.13], [-1.59, 1.59, 29.59], [-1.59, 4.78, 29.7]], "largest_force_eV_per_A": 0.052}, "notes_on_the_results": {"warnings": ["The Fermi level has reached r²SCAN's own conduction band, whose carriers hold it back, so the barriers are less sure. The edges are read just behind the relaxed atoms."]}, "run_times": ["structure search with the learned potential PET-MAD and D3 (56 atoms): 109 s on 16 vCPUs (AMD EPYC).", "r²SCAN+rVV10 potentials and edges of a bulk crystal in our DFT code (2 atoms): 3 s on 16 vCPUs (AMD EPYC).", "HSE06 band edges of a bulk crystal in our DFT code (2 atoms): 4 s on 16 vCPUs (AMD EPYC).", "r²SCAN+rVV10 relaxation of a slab in our DFT code, 3 runs (16 to 56 atoms): 26 to 97 s each on 16 vCPUs (AMD EPYC).", "r²SCAN+rVV10 single point of a slab in our DFT code, 3 runs (16 to 56 atoms): 25 to 127 s each on 16 vCPUs (AMD EPYC)."]}